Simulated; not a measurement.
{"material": "amorphous Ge₁₃Si₅Te₇₂.₂Se₉.₈", "family": "chalcogenide glasses", "design": {"Ge": 13, "As": 0, "Sb": 0, "Si": 5, "Ga": 0, "chalcogens": {"Te": 88, "Se": 12}}, "nominal_atomic_percent": {"Ge": 13, "Si": 5, "Te": 72.16, "Se": 9.84}, "method": "One small cell of this glass, which a learned potential quenched from the melt. r²SCAN-D3 in the DFT code relaxed the atoms without spin, in a cell whose volume the potential had set, and HSE06 was run on the result. A gap lies between a cell's highest filled and lowest empty levels at Γ. The gap without tail states leaves about four orbitals per hundred atoms out of each band. The formation energy is from the elements' crystals, with no correction. The quench is many orders of magnitude faster than any real melt's, and the glass has no hydrogen or pores, so a deposited film may be denser or lighter. This composition may crystallise or unmix when it is really melted. In tests r²SCAN-D3 lowered the potential's resting cells by 20 to 75 meV/atom, so the potential's structures are approximate.", "check_against_measurements": "None of these values has been checked against measurements.", "atoms_in_the_cell": {"Ge": 11, "Se": 8, "Si": 4, "Te": 59}, "shows_crystalline_order": false, "formation_energy_ev_per_atom": 0.024, "r2scan_gap_ev": 0.677, "r2scan_gap_without_tail_states_ev": 1.138, "hse06_gap_ev": 1.004, "hse06_gap_without_tail_states_ev": 1.515, "relaxation": {"converged": true, "steps": 31, "energy_change_ev": -3.444, "largest_force_left_ev_per_angstrom": 0.047}, "structure_from_the_learned_potential": {"cubic_cell_side_angstrom": 14.298, "positions_angstrom": {"Ge": [[8.934, 3.257, 10.268], [0.543, 0.647, 6.574], [8.406, 0.316, 14.117], [5.754, 1.693, 12.315], [3.691, 13.28, 4.261], [4.308, 11.24, 13.324], [13.682, 10.39, 4.532], [12.41, 6.95, 5.059], [1.827, 6.887, 13.04], [9.647, 14.29, 3.068], [3.339, 1.567, 4.586]], "Se": [[9.062, 12.813, 1.257], [2.226, 5.739, 5.427], [2.872, 8.048, 8.47], [6.079, 10.013, 0.264], [5.295, 10.566, 11.147], [6.919, 13.893, 12.397], [3.707, 4.618, 8.72], [2.527, 1.941, 6.815]], "Si": [[6.963, 9.864, 12.494], [2.834, 6.316, 9.972], [3.591, 6.31, 7.187], [4.247, 5.701, 4.346]], "Te": [[5.521, 10.755, 7.615], [8.047, 3.539, 7.843], [0.813, 12.554, 7.672], [2.919, 13.676, 11.521], [7.152, 3.902, 12.057], [10.54, 1.475, 13.121], [9.87, 0.843, 10.48], [9.659, 9.5, 3.082], [7.703, 0.85, 4.632], [9.337, 9.011, 8.501], [13.708, 3.706, 14.27], [7.691, 5.303, 2.886], [7.258, 10.68, 5.467], [1.664, 1.021, 13.35], [13.818, 8.133, 3.242], [9.178, 11.131, 12.299], [6.47, 0.637, 8.451], [12.912, 1.923, 7.799], [13.128, 7.765, 7.442], [10.877, 5.031, 10.295], [7.896, 7.539, 12.023], [4.432, 13.256, 7.412], [9.056, 11.565, 9.559], [4.097, 7.143, 2.254], [10.634, 3.329, 4.643], [11.078, 13.022, 4.86], [12.183, 5.788, 13.327], [5.228, 3.394, 4.103], [1.937, 9.627, 13.568], [1.126, 10.01, 10.854], [13.135, 4.477, 4.672], [6.009, 5.829, 0.749], [1.495, 2.285, 2.897], [13.642, 13.114, 13.476], [14.012, 1.598, 10.303], [12.176, 10.239, 6.708], [1.809, 11.246, 5.312], [4.047, 1.628, 10.325], [8.782, 13.954, 6.907], [12.627, 11.944, 2.7], [4.433, 1.81, 0.264], [13.277, 13.255, 10.708], [2.822, 12.934, 1.676], [7.065, 1.953, 1.367], [2.269, 10.33, 2.293], [10.105, 5.69, 1.084], [9.8, 7.319, 4.795], [7.08, 7.627, 9.349], [14.08, 0.487, 4.054], [0.541, 5.94, 10.932], [10.094, 5.427, 7.594], [4.237, 6.561, 12.064], [12.756, 9.568, 11.269], [5.99, 12.134, 3.504], [10.839, 2.132, 2.105], [9.555, 8.355, 0.527], [1.519, 5.34, 0.84], [5.782, 6.792, 6.065], [12.478, 10.553, 13.878]]}}, "structure_relaxed_by_dft": {"cubic_cell_side_angstrom": 14.298, "positions_angstrom": {"Ge": [[8.766, 3.092, 10.044], [0.683, 0.503, 6.499], [8.455, 0.37, 0.007], [5.759, 1.796, 12.687], [3.473, 13.452, 4.283], [3.895, 9.883, 13.252], [14.009, 10.39, 4.299], [12.549, 6.847, 4.845], [1.61, 6.199, 12.972], [9.854, 14.194, 3.027], [4.13, 1.51, 5.411]], "Se": [[8.905, 12.772, 1.361], [2.427, 5.873, 5.778], [2.65, 8.37, 8.722], [6.091, 9.909, 0.104], [5.043, 10.771, 11.154], [6.814, 13.966, 12.768], [4.635, 5.491, 8.794], [2.53, 1.767, 7.284]], "Si": [[6.85, 9.982, 12.269], [3.065, 6.554, 10.073], [3.764, 6.997, 7.273], [4.294, 6.058, 4.468]], "Te": [[5.56, 10.96, 7.973], [7.306, 2.849, 7.879], [1.25, 12.304, 7.296], [2.232, 13.575, 12.37], [7.353, 3.81, 12.167], [10.626, 1.27, 13.147], [9.959, 0.832, 10.452], [10.274, 9.585, 2.761], [7.812, 1.152, 4.076], [9.773, 9.151, 8.629], [13.287, 3.609, 13.376], [7.538, 6.089, 3.007], [7.252, 11.29, 5.741], [2.008, 1.796, 13.594], [14.025, 8.087, 3.085], [9.036, 11.331, 12.213], [6.201, 0.639, 9.199], [12.808, 1.237, 7.748], [13.437, 7.601, 7.177], [10.543, 4.928, 9.367], [7.493, 7.596, 11.614], [3.969, 13.205, 7.817], [9.178, 11.694, 9.444], [3.548, 6.738, 2.127], [10.629, 3.24, 4.669], [10.852, 12.801, 4.98], [11.612, 5.651, 12.65], [5.921, 4.157, 4.466], [0.295, 8.237, 13.803], [0.408, 9.508, 11.387], [13.183, 4.364, 4.531], [5.838, 5.837, 0.83], [2.569, 2.692, 3.583], [13.771, 13.241, 13.283], [14.183, 1.032, 10.093], [12.726, 10.169, 6.598], [2.282, 10.928, 4.663], [4.021, 1.51, 10.771], [8.451, 13.655, 6.573], [13.026, 12.398, 2.967], [4.537, 2.073, 0.684], [12.88, 12.855, 10.681], [3.482, 13.152, 1.574], [7.614, 2.411, 1.464], [2.313, 10.612, 1.74], [10.097, 5.529, 0.69], [10.034, 7.673, 4.771], [7.364, 7.819, 8.876], [0.549, 0.823, 3.884], [1.063, 5.132, 10.665], [9.563, 4.996, 6.716], [4.073, 6.977, 12.382], [11.919, 9.956, 11.766], [5.647, 12.234, 3.441], [11.494, 1.554, 1.979], [8.993, 8.034, 0.841], [1.039, 4.663, 0.7], [5.418, 7.998, 5.681], [12.387, 10.98, 0.074]]}}, "run_times": ["a learned potential's quench at 0.5 K/ps in LAMMPS, 4 melts to a run, 4 runs (399 to 401 atoms): 4,698 to 5,566 s each on 4 vCPUs (AMD EPYC, Intel Xeon).", "a learned potential's quench of 6 small cells in LAMMPS (79 atoms): 200 s on 4 vCPUs (AMD EPYC).", "r²SCAN-D3 relaxation, 6 runs (79 to 82 atoms): 221 to 1,211 s each on 16 vCPUs (AMD EPYC, Intel Xeon).", "r²SCAN-D3 single point, 6 runs (79 to 82 atoms): 11 to 39 s each on 16 vCPUs (AMD EPYC, Intel Xeon).", "HSE06 single point, 6 runs (79 to 82 atoms): 28 to 129 s each on 16 vCPUs (AMD EPYC, Intel Xeon)."]}